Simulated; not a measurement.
{"formula": "Ba2LuAg5S6", "space_group": "C2/m", "property": "orbital make-up of the electronic states", "method": {"name": "r²SCAN, with Löwdin's projections of the states", "program": "our DFT code", "known_error": "In our tests on 61 crystals, our DFT code and VASP agreed within 0.05 eV on a centre and 1 point on a share nine times in ten, but another choice of orbitals often changes a share by 10 to 60% of itself, and typically moves a centre by 0.1 eV, or by 0.3 for an early metal's d and 0.7 for a metal's p."}, "notes": ["Our DFT code projects the states on free atoms' orbitals, made orthogonal by Löwdin's method, and our own script averages over energy, so counts and shares are approximate.", "A shell's centre is the mean energy of the middle 80% of its filled states, over all its element's atoms, and its marks are the means around their 10% and 90% points. Its count includes its share of the bonds, so a formally empty shell has one too.", "Energies are from the valence-band top, and states are counted down to −12 eV, or −17 for Ba 5p, Lu 5d and S 3p. A shell may have gaps between its marks, so its centre is a mean and needn't be a level. Weight in a distant band can pull a mark far out, and the centre too.", "The shares of the highest filled and the lowest empty state are means over any states that are degenerate with them. Those within 0.3 eV can differ, since a flatter band nearby can outweigh that state.", "The rest of the states lies in shells that aren't named, such as most elements' outer s, or in no orbital, as between the atoms. Most metals' empty p shells aren't projected on, so their neighbours' counts and shares take in part of that weight.", "The empty d shell of Ba is projected on for the shares, and not for the counts.", "The d shells of Ba and Lu are wide enough to take in part of the neighbours' states, so their weight in the filled states can be too high.", "r²SCAN puts Lu's filled 4f levels too high, so their centre is too shallow.", "These states are calculated without spin–orbit coupling, which would split Ba 5p and Lu 4f.", "The remaining notes are on the crystal's structure and ground state.", "r²SCAN puts Cu's and Ag's filled d levels too high, so such a compound's gap is typically 0.6 to 1.1 eV too narrow, and can close."], "values": {"filled_shells": {"Ag 4d": {"electrons_per_atom": 9.8, "centre_eV": -3.63, "lower_mark_eV": -4.9, "upper_mark_eV": -1.8}, "Ba 5p": {"electrons_per_atom": 6.0, "centre_eV": -12.7, "lower_mark_eV": -13.6, "upper_mark_eV": -11.8}, "Lu 5d": {"electrons_per_atom": 1.9, "centre_eV": null, "lower_mark_eV": null, "upper_mark_eV": -1.5}, "Lu 4f": {"electrons_per_atom": 14.0, "centre_eV": -4.78, "lower_mark_eV": -4.8, "upper_mark_eV": -4.7}, "S 3p": {"electrons_per_atom": 5.1, "centre_eV": -2.69, "lower_mark_eV": -4.9, "upper_mark_eV": -0.7}}, "shares_within_0.3_eV_of_the_valence_band_top_percent": {"S 3p": 64, "Ag 4d": 29, "Ba 5d": 3, "Lu 5d": 1, "the rest": 3}, "shares_within_0.3_eV_of_the_conduction_band_bottom_percent": {"Lu 5d": 32, "Ba 5d": 28, "S 3p": 8, "Ag 4d": 3, "the rest": 28}, "shares_of_the_highest_filled_state_percent": {"S 3p": 69, "Ag 4d": 27, "Ba 5d": 3, "the rest": 1}, "shares_of_the_lowest_empty_state_percent": {"Lu 5d": 39, "Ba 5d": 36, "S 3p": 3, "Ag 4d": 1, "the rest": 21}}, "structure": {"cell": {"a": 13.903, "b": 4.15, "c": 11.226, "beta": 95.41}, "sites": [["Ag", "2a", 0, 0, 0], ["Ag", "4i", 0.0184, 0, 0.2506], ["Ag", "4i", 0.3561, 0, 0.0454], ["Ba", "4i", 0.2551, 0, 0.7015], ["Lu", "2d", 0, 0.5, 0.5], ["S", "4i", 0.1224, 0, 0.454], ["S", "4i", 0.1591, 0, 0.1008], ["S", "4i", 0.4123, 0, 0.2721]], "relaxed_in": "r²SCAN", "starting_structure": "a guess, made by putting other elements into another crystal's structure, and relaxing or resizing it with learned potentials"}, "ground_state": {"method": "r²SCAN", "program": "our DFT code", "energy_above_hull_meV_per_atom": 0, "magnetic_order": "none"}, "notes_on_the_results": {"notes": ["Part of Lu 5d lies far down, among the s bands, which pull its lower mark down to −12.5 eV, and can pull its centre too, which comes out at −4.27 eV, so neither is given as a value.", "The highest energy at which Ba 5p holds most of the states is −12.47 eV, with no empty range between that and the next filled states."]}, "run_times": {"this_property": ["Our DFT code, r²SCAN single point with density of states, 2 runs (14 atoms, 147 k-points, 980-point k-mesh for the density of states): 68 to 82 s each on 16 vCPUs (Intel Xeon).", "Of these, the runs added for the analysis of the shells (methods run: r²SCAN) used 18 vCPU-minutes.", "Of these, the runs added for the analysis of the band edges (methods run: r²SCAN) used 22 vCPU-minutes.", "A calculation may also rest on runs that weren't added for it."]}}